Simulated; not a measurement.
{"series": "Adsorption of the fluorocarbons on bare C54-TiSi₂(001)", "what_changes": "the carbon frame", "about": "These values are gathered from the members' own records, and the series may have further members that aren't given here. A pair of members is compared in the methods that have both. The methods disagree on it if two put it in opposite orders, each by more than any stated margin, and it's otherwise too close to tell if one is within that margin. Signs are counted likewise. A percentage is null where the mean size is within the margin. Agreement between methods doesn't show that they're right.", "quantities": [{"quantity": "adsorption energy, in eV", "methods_and_checks": ["Plane-wave PAW DFT, with one adsorbate in a periodic slab's cell. A learned potential proposed the poses, r²SCAN+rVV10 relaxed the best, and the other functionals took its lowest structure, which they relaxed again on metals and left as it was elsewhere, so another form may be lower in them. Each value is for the lowest structure found in which the adsorbate stays whole, counted from the clean slab and the free adsorbate, and is negative for binding. A member that reacted in every start, or in effect in its lowest structure, is missing. Reactions weren't searched for and no barrier was calculated, so a member with no remark on a lower product may be only metastable too. Members can also differ in their cell, as each one's coverage shows, and unlike surfaces in their slab's thickness and in how fully they're ended."], "members": [{"member": "CF4", "note": "0.6 per nm²; F bonded to the surface's Ti at 2.42 Å; counted from a metastable form of the clean slab; its class is unchecked against measurements", "r²SCAN+rVV10": -0.31, "rev-vdW-DF2": -0.23, "optB88-vdW": -0.3}, {"member": "C4F6", "note": "0.6 per nm²; F bonded to the surface's Ti at 2.10 Å; counted from a metastable form of the clean slab; the search also met a lower product of a reaction, at -8.75 eV in r²SCAN+rVV10; its class is unchecked against measurements; its own record has a doubt", "r²SCAN+rVV10": -2.88}, {"member": "C4F8", "note": "0.6 per nm²; F bonded to the surface's Ti at 2.40 Å; counted from a metastable form of the clean slab; the search also met a lower product of a reaction, at -6.47 eV in r²SCAN+rVV10; its class is unchecked against measurements", "r²SCAN+rVV10": -0.48, "rev-vdW-DF2": -0.37, "optB88-vdW": -0.49}], "agreement": {"margin": 0.05, "all methods": {"on_each_member's_sign": {"agree": 2, "disagree": 0}, "on_each_pair's_order": {"agree": 1, "disagree": 0}}, "rev-vdW-DF2 against r²SCAN+rVV10": {"on_each_member's_sign": {"agree": 2, "disagree": 0}, "on_each_pair's_order": {"agree": 1, "disagree": 0}, "mean_difference": 0.095, "mean_absolute_difference_as_percent_of_the_mean_size": 24.1, "mean_absolute_difference_in_changes_between_members_as_percent_of_their_mean_size": 17.6}, "optB88-vdW against r²SCAN+rVV10": {"on_each_member's_sign": {"agree": 2, "disagree": 0}, "on_each_pair's_order": {"agree": 1, "disagree": 0}, "mean_difference": 0.0, "mean_absolute_difference_as_percent_of_the_mean_size": 2.5, "mean_absolute_difference_in_changes_between_members_as_percent_of_their_mean_size": 11.8}}}]}